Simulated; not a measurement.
{"formula": "SnSb", "space_group": "I4mm", "property": "Bader charges", "method": {"name": "r²SCAN+rVV10, with Bader's analysis of the density", "program": "our DFT code", "known_error": "In our tests on over 100 crystals, our DFT code's and VASP's mean charges of an element differed by 0.01 e in the median, and by about 0.3 e at most, in perchlorates, where our DFT code's match a calculation with all the electrons."}, "notes": ["A Bader charge is not an oxidation state: in a salt it's usually smaller, and in an alloy it also counts how the atoms share the space.", "Our own script averages the atoms' charges, and gives any maximum of the density on a bond between two like atoms of a non-metal or metalloid to those atoms.", "Electrons between the atoms, as in an electride, count as an atom's unless the density has a maximum there.", "The values leave out spin–orbit coupling."], "values": {"mean_charges_e": {"Sn": 0.35, "Sb": -0.35}, "mean_basin_volumes_Å3": {"Sn": 26.8, "Sb": 32.8}}, "structure": {"cell": {"a": 4.216, "c": 6.707}, "sites": [["Sn", "2a", 0, 0, 0], ["Sb", "2a", 0, 0, 0.4291]], "relaxed_in": "r²SCAN+rVV10", "starting_structure": "a guess, made by putting other elements into another crystal's structure, and relaxing or resizing it with learned potentials"}, "ground_state": {"method": "r²SCAN+rVV10", "program": "our DFT code", "energy_above_hull_meV_per_atom": 0, "magnetic_order": "none"}, "run_times": {"this_property": ["Our DFT code, r²SCAN+rVV10 single point with Bader charges (2 atoms, 3,888 k-points): 16 s on 4 vCPUs (AMD EPYC)."]}}